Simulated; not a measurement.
{"material": "Fm-3m Pt(100) on P2₁/c NdCuS₂(011)", "family": "metals on semiconductors and insulators", "design": {"substrate": "NdCuS2", "film": "Pt", "fit": 1}, "method": "One abrupt interface between two stoichiometric slabs in vacuum, at 0 K, with the film strained to the substrate. Indices are on the axes of each space group's standard setting. Each crystal was relaxed beforehand in r²SCAN+rVV10 in VASP. The learned potential PET-MAD ranked its faces and endings, and with D3 chose the arrangement, and but for magnetic metals and some other magnets set the film's thinning and inner displacements and each slab's far face, which DFT holds as they are. r²SCAN+rVV10 in our DFT code (PAW, 480 eV, dipole correction) relaxed up to 6 Å on each side of the interface, and the same atoms of each slab alone, for up to three pairs of endings. The values are those of the pair with the highest work of separation less the cost of its two cuts, which is the potential's less what the bare slabs gain in DFT. Band edges are those of the unstrained bulk crystals in HSE06, plus any spin–orbit shift from r²SCAN in VASP, lined up by the atoms' potentials in each slab's middle, and followed to the interface along any field there.", "check_against_measurements": {"summary": "The barriers were compared with published measurements on 249 pairs, whatever face was measured and with a pair's two barriers related by its measured gap, and were 0.45 eV off for electrons and 0.53 for holes (root mean square), with the largest misses on wide gaps. Their differences between two substrates under one metal beat predicting none, though for electrons only narrowly without the gaps of over 5 eV, but those between two metals on one substrate didn't: they were 0.44 eV off against 0.38, though 70% of those measured at 0.2 eV or more had the right sign. The works were compared with those of 62 pairs, mostly from liquid drops on ceramics or glass and then raised by 28% (the median by which the solid metals' calculated surface energies exceed their liquids' measured surface tensions), and were 0.76 J/m² too high on average, most of all on nitrides, SiC and diamond, and their differences were worse than predicting none (1.04 against 0.54 J/m²). The dipole is unchecked. Where two metals' barriers were calculated to differ by 0.65 eV or more, the measured difference was typically a third of that, so a ranking of metals is the calculation's, and may not hold in real contacts. The 25 electron barriers that were calculated at 0.6 eV or less, with 1.5 eV or more for holes, were 0.5 eV too low on average. About a fifth of the library was added after this comparison: most of its magnets, ordered alloys and semimetals, every crystal of over 24 atoms, and those with Pr, Nd or a noble gas. Eleven electron barriers with those metals, seven of them Cr's, were then 0.77 eV off, or 0.43 without Cr on BN, which was 2.2 eV too low. Three more were stopped unfinished.", "properties": {"electron barrier": {"bar": "missed, with an error in a change of substrate of 0.63 eV, against a bar of 0.40 and 1.31 for predicting no change", "least_change_taken_as_resolved": "0.65 eV"}, "hole barrier": {"bar": "missed, with an error in a change of substrate of 0.80 eV, against a bar of 0.40 and 1.71 for predicting no change", "least_change_taken_as_resolved": "0.8 eV"}}, "failed": {"a barrier's change between two metals on one substrate": "an error of 0.44 eV, against a bar of 0.40 and 0.38 for predicting no change", "work of separation": "an error in a change of 1.04 J/m², against a bar of 0.45 and 0.54 for predicting no change"}}, "known_limit": "Against measurements of liquid metals on crystals with a gap, this method's works of separation did worse than predicting no change. They are those of ideal, clean faces, and can be many times the measured ones, above all on diamond, SiC and nitrides.", "warnings": ["The 4f electrons of Nd are held in the core, as for a trivalent atom, by pslibrary's PAW files with an added f projector that was set by agreement with VASP.", "In real NdCuS₂, 4f levels can lie inside this gap, which may then be narrower, and neither code has them.", "Nothing tests how far the two crystals would react in time, or whether this interface could be grown. Other faces, endings or oxygen contents can give very different values."], "substrate": {"formula": "NdCuS2", "space_group": "P2_1/c", "lattice_lengths_A": [6.496, 7.172, 6.826], "face": "(011)", "cells_in_the_ending": 1, "outer_planes_before_relaxing": "Cu, CuS at 0.4 Å, NdS₂ at 0.7 Å, NdS at 1.4 Å", "on_the_relaxed_bare_face": "each element's outermost atom lies at a depth of 0.0 Å for S, 0.4 Å for Cu and 0.6 Å for Nd", "hse06_gap_eV": 2.07, "r2scan_rvv10_gap_without_spin_orbit_coupling_eV": 1.39, "spin_orbit_coupling_included": true, "bare_ionisation_energy_eV": 5.55, "bare_electron_affinity_eV": 3.48}, "film": {"formula": "Pt", "space_group": "Fm-3m", "lattice_lengths_A": [3.935, 3.935, 3.935], "face": "(100)", "cells_in_the_ending": 1, "outer_planes_before_relaxing": "Pt, Pt at 2.0 Å", "note": "The lattice lengths are the unstrained crystal's, and the bare levels the strained film's.", "bare_work_function_eV": 5.79}, "fit": "8 cells of Pt(100) on 1 of NdCuS₂(011), with [03-1] along [100], in 64.0 Å² and 128 atoms; the film is strained by +5.0% and −1.5% in the plane and −2.2% along its normal", "values": {"electron_barrier_eV": 1.14, "hole_barrier_eV": 0.93, "work_of_separation_J_per_m2": 2.3, "shortest_distance_across_A": 2.27, "interface_dipole_eV": 1.17}, "standard_errors": {}, "definitions": {"electron_barrier_eV": "The substrate's conduction edge less the Fermi level.", "hole_barrier_eV": "The Fermi level less the substrate's valence edge.", "work_of_separation_J_per_m2": "The energy to part the interface into two relaxed slabs, with the film still strained.", "shortest_distance_across_A": "The shortest distance between an atom of the substrate and one of the film.", "interface_dipole_eV": "How far joining raises the film's levels against the substrate's, from where a common vacuum level puts them."}, "search": ["the learned potential PET-MAD, with D3's dispersion, relaxed 32 placings, and has a work of separation of 2.27 J/m² for this one", "NdCuS₂ ends, before relaxing and in one cell of its face, in Cu, CuS at 0.4 Å, NdS₂ at 0.7 Å, NdS at 1.4 Å", "the potential has no spin, and was given La in place of Nd"], "other_endings": [], "bonding": "shortest distance across 2.27 Å (Pt–S, the film's atom first); contacts within 1.17 times their covalent radii and 0.7 Å of both atoms' shortest: Pt–S 7.8 per nm² at 2.27–2.43 Å, Pt–Cu 10.9 per nm² at 2.50–2.89 Å, Pt–Nd 6.2 per nm² at 2.80–3.26 Å", "structure": {"cell_A": [[6.496, 0.0, 0.0], [0.94, 9.856, 0.0], [0.0, 0.0, 48.0]], "symbols": "Cu S Cu S S Nd Nd S S Nd Nd S S Cu S Cu Cu S Cu S S Nd Nd S S Nd Nd S S Cu S Cu Cu S Cu S S Nd Nd S S Nd Nd S S Cu S Cu Cu S Cu S S Nd Nd S S Nd Nd S S Cu S Cu Cu S Cu S S Nd Nd S S Nd Nd S S Cu S Cu Pt Pt Pt Pt Pt Pt Pt Pt Pt Pt Pt Pt Pt Pt Pt Pt Pt Pt Pt Pt Pt Pt Pt Pt Pt Pt Pt Pt Pt Pt Pt Pt Pt Pt Pt Pt Pt Pt Pt Pt Pt Pt Pt Pt Pt Pt Pt Pt", "substrate_atoms": 80, "positions_from_the_learned_potential_A": [[5.47, 4.5, 7.03], [6.71, 6.35, 6.64], [0.96, 8.17, 7.75], [3.3, 4.55, 6.68], [2.73, 9.57, 6.87], [3.74, 1.82, 7.23], [4.24, 7.25, 7.58], [6.37, 2.64, 7.86], [5.74, 9.33, 8.95], [1.4, 4.89, 8.98], [0.93, 0.52, 9.62], [2.97, 2.6, 9.7], [2.23, 7.51, 9.7], [5.21, 3.14, 9.81], [5.27, 5.6, 10.08], [6.5, 7.54, 10.39], [5.61, 9.75, 11.37], [5.91, 1.88, 11.69], [6.06, 4.31, 11.95], [2.44, 0.02, 12.0], [1.79, 4.94, 12.01], [3.78, 7.02, 12.13], [3.31, 2.63, 12.64], [6.38, 8.01, 12.82], [4.82, 4.74, 13.89], [0.45, 0.26, 14.07], [0.92, 5.73, 14.58], [2.91, 7.81, 14.7], [1.32, 2.88, 14.71], [5.13, 8.44, 14.76], [4.35, 1.01, 15.02], [5.59, 2.97, 15.33], [4.66, 5.15, 16.3], [5.91, 7.1, 16.61], [6.06, 9.53, 16.87], [2.44, 5.24, 16.92], [0.85, 0.3, 16.93], [2.84, 2.39, 17.05], [3.31, 7.85, 17.56], [5.44, 3.38, 17.74], [3.88, 0.1, 18.81], [6.95, 5.48, 18.99], [6.48, 1.09, 19.5], [1.97, 3.18, 19.62], [1.32, 8.09, 19.63], [4.19, 3.8, 19.68], [4.35, 6.23, 19.94], [5.59, 8.19, 20.25], [3.72, 0.51, 21.22], [4.97, 2.47, 21.53], [5.12, 4.89, 21.79], [1.5, 0.6, 21.84], [0.85, 5.52, 21.85], [2.84, 7.6, 21.97], [2.37, 3.21, 22.48], [5.44, 8.6, 22.66], [3.88, 5.32, 23.73], [6.01, 0.84, 23.91], [6.48, 6.31, 24.42], [1.97, 8.39, 24.54], [0.38, 3.46, 24.55], [4.19, 9.02, 24.6], [3.41, 1.59, 24.86], [4.64, 3.59, 25.16], [3.75, 5.76, 26.32], [4.99, 7.74, 26.46], [4.16, 0.31, 26.71], [1.49, 5.79, 26.83], [6.34, 0.94, 26.88], [1.92, 2.98, 26.97], [2.32, 8.49, 27.37], [4.62, 4.01, 27.6], [2.91, 0.7, 28.56], [6.1, 6.12, 29.09], [5.32, 1.79, 29.49], [1.31, 3.76, 29.95], [7.23, 8.87, 29.95], [3.46, 4.43, 29.63], [3.39, 6.79, 29.41], [4.17, 8.84, 30.03], [0.44, 3.58, 41.36], [6.36, 1.73, 39.49], [0.45, 3.58, 37.57], [6.35, 1.74, 35.65], [0.45, 3.66, 33.78], [6.4, 1.74, 32.04], [3.0, 4.82, 41.36], [2.42, 2.96, 39.49], [3.0, 4.81, 37.57], [2.41, 2.99, 35.66], [3.0, 4.85, 33.7], [2.52, 2.87, 31.76], [5.55, 6.05, 41.36], [4.97, 4.2, 39.49], [5.55, 6.04, 37.57], [4.96, 4.23, 35.66], [5.52, 6.08, 33.65], [5.0, 4.15, 31.72], [1.61, 7.28, 41.36], [1.03, 5.43, 39.49], [1.61, 7.28, 37.57], [1.02, 5.46, 35.66], [1.56, 7.21, 33.63], [0.95, 5.42, 31.67], [4.16, 8.51, 41.36], [3.58, 6.66, 39.49], [4.16, 8.51, 37.57], [3.57, 6.66, 35.65], [4.09, 8.44, 33.69], [3.54, 6.57, 31.68], [6.71, 9.74, 41.36], [6.13, 7.89, 39.49], [6.72, 9.74, 37.57], [6.11, 7.87, 35.65], [6.72, 9.67, 33.78], [6.02, 7.88, 31.68], [1.83, 1.12, 41.36], [2.19, 9.12, 39.49], [1.83, 1.11, 37.57], [2.16, 9.08, 35.64], [1.87, 1.09, 33.78], [2.23, 9.22, 31.75], [4.39, 2.35, 41.36], [3.81, 0.5, 39.49], [4.39, 2.35, 37.57], [3.8, 0.48, 35.65], [4.33, 2.42, 33.76], [3.87, 0.53, 31.92]], "relaxed_positions_A": [[5.47, 4.5, 7.03], [6.71, 6.35, 6.64], [0.96, 8.17, 7.75], [3.3, 4.55, 6.68], [2.73, 9.57, 6.87], [3.74, 1.82, 7.23], [4.24, 7.25, 7.58], [6.37, 2.64, 7.86], [5.74, 9.33, 8.95], [1.4, 4.89, 8.98], [0.93, 0.52, 9.62], [2.97, 2.6, 9.7], [2.23, 7.51, 9.7], [5.21, 3.14, 9.81], [5.27, 5.6, 10.08], [6.5, 7.54, 10.39], [5.61, 9.75, 11.37], [5.91, 1.88, 11.69], [6.06, 4.31, 11.95], [2.44, 0.02, 12.0], [1.79, 4.94, 12.01], [3.78, 7.02, 12.13], [3.31, 2.63, 12.64], [6.38, 8.01, 12.82], [4.82, 4.74, 13.89], [0.45, 0.26, 14.07], [0.92, 5.73, 14.58], [2.91, 7.81, 14.7], [1.32, 2.88, 14.71], [5.13, 8.44, 14.76], [4.35, 1.01, 15.02], [5.59, 2.97, 15.33], [4.66, 5.15, 16.3], [5.91, 7.1, 16.61], [6.06, 9.53, 16.87], [2.44, 5.24, 16.92], [0.85, 0.3, 16.93], [2.84, 2.39, 17.05], [3.31, 7.85, 17.56], [5.44, 3.38, 17.74], [3.88, 0.1, 18.81], [6.95, 5.48, 18.99], [6.48, 1.09, 19.5], [1.97, 3.18, 19.62], [1.32, 8.09, 19.63], [4.19, 3.8, 19.68], [4.35, 6.23, 19.94], [5.59, 8.19, 20.25], [3.72, 0.51, 21.22], [4.97, 2.47, 21.53], [5.12, 4.89, 21.79], [1.5, 0.6, 21.84], [0.85, 5.52, 21.85], [2.84, 7.6, 21.97], [2.37, 3.21, 22.48], [5.44, 8.6, 22.66], [3.88, 5.32, 23.73], [6.01, 0.84, 23.91], [6.48, 6.31, 24.42], [1.97, 8.39, 24.54], [0.38, 3.46, 24.55], [4.19, 9.02, 24.6], [3.41, 1.59, 24.86], [4.64, 3.57, 25.16], [3.75, 5.73, 26.26], [5.01, 7.71, 26.44], [4.18, 0.26, 26.68], [1.48, 5.79, 26.8], [6.38, 0.92, 26.85], [1.93, 2.96, 26.93], [2.34, 8.48, 27.34], [4.62, 3.99, 27.58], [2.92, 0.7, 28.51], [6.1, 6.09, 29.01], [5.32, 1.79, 29.39], [1.33, 3.73, 29.86], [7.21, 8.85, 29.87], [3.47, 4.42, 29.61], [3.45, 6.8, 29.33], [4.21, 8.83, 29.99], [0.41, 3.57, 41.26], [6.32, 1.72, 39.4], [0.41, 3.56, 37.48], [6.32, 1.73, 35.57], [0.44, 3.64, 33.7], [6.38, 1.71, 31.98], [2.96, 4.8, 41.26], [2.38, 2.95, 39.4], [2.96, 4.8, 37.48], [2.39, 2.97, 35.59], [2.97, 4.83, 33.63], [2.51, 2.83, 31.67], [5.51, 6.03, 41.26], [4.93, 4.18, 39.4], [5.52, 6.03, 37.48], [4.94, 4.22, 35.58], [5.49, 6.06, 33.6], [5.01, 4.12, 31.66], [1.57, 7.26, 41.26], [0.99, 5.41, 39.4], [1.57, 7.26, 37.48], [0.98, 5.44, 35.58], [1.55, 7.18, 33.55], [0.96, 5.4, 31.58], [4.12, 8.5, 41.26], [3.54, 6.64, 39.4], [4.13, 8.49, 37.48], [3.53, 6.64, 35.58], [4.07, 8.43, 33.64], [3.53, 6.54, 31.59], [6.68, 9.73, 41.26], [6.1, 7.88, 39.4], [6.68, 9.72, 37.48], [6.07, 7.85, 35.58], [6.7, 9.63, 33.71], [6.03, 7.82, 31.59], [1.8, 1.1, 41.26], [2.16, 9.11, 39.4], [1.8, 1.1, 37.48], [2.13, 9.06, 35.56], [1.85, 1.07, 33.73], [2.23, 9.2, 31.66], [4.35, 2.33, 41.26], [3.77, 0.48, 39.4], [4.35, 2.33, 37.48], [3.77, 0.46, 35.58], [4.32, 2.4, 33.71], [3.88, 0.52, 31.86]], "largest_force_eV_per_A": 0.037}, "run_times": ["structure search with the learned potential PET-MAD and D3 (128 atoms): 202 s on 16 vCPUs (AMD EPYC).", "r²SCAN+rVV10 potentials and edges of a bulk crystal in our DFT code (16 atoms): 11 s on 16 vCPUs (Intel Xeon).", "HSE06 band edges of a bulk crystal in our DFT code (16 atoms): 49 s on 16 vCPUs (Intel Xeon).", "r²SCAN+rVV10 relaxation of a slab in our DFT code, 3 runs (48 to 128 atoms): 74 to 427 s each on 16 vCPUs (AMD EPYC, Intel Xeon).", "r²SCAN+rVV10 single point of a slab in our DFT code, 3 runs (48 to 128 atoms): 58 to 567 s each on 16 vCPUs (AMD EPYC, Intel Xeon)."]}